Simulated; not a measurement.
{"series": "Pairs of Ca on a site of Ga with a defect on a site of O in β-Ga2O3, at the charge +1", "what_changes": "the partner", "about": "These values are gathered from the members' own records, and the series may have further members that aren't given here. A pair of members is compared in the methods that have both. The methods disagree on it if two put it in opposite orders, each by more than any stated margin, and it's otherwise too close to tell if one is within that margin. Signs are counted likewise. A percentage is null where the mean size is within the margin. Agreement between methods doesn't show that they're right.", "quantities": [{"quantity": "the relaxation volume with the Fermi level tied to the conduction band's edge, in Å³", "methods_and_checks": ["Plane-wave PAW DFT, from supercells' stresses, with each method on its own lattice. Against measurements, and as a share of their mean size, HSE06 missed the volumes of 12 dopants in Si, Ge, GaAs and diamond by 20% on average, the pressure shifts of 16 levels in Si, Ge, GaAs and InP by 19%, and the traceless dipoles of 6 defects in Si and diamond by 26%, with every clear sign right. Most of those levels' shifts are largely the band's own. No other host was checked, and so no oxide or nitride."], "members": [{"member": "Cl on a site of O", "HSE06": 30.7, "DD-r²SCAN": 30.2, "HSEsol": 29.4}, {"member": "F on a site of O", "HSE06": 21.4, "DD-r²SCAN": 20.8, "HSEsol": 17.7}, {"member": "a vacancy of O", "HSE06": 17.2, "DD-r²SCAN": 16.0, "r²SCAN": 15.8}], "agreement": {"margin": 0.7, "all methods": {"on_each_member's_sign": {"agree": 3, "disagree": 0}, "on_each_pair's_order": {"agree": 3, "disagree": 0}}, "DD-r²SCAN against HSE06": {"on_each_member's_sign": {"agree": 3, "disagree": 0}, "on_each_pair's_order": {"agree": 3, "disagree": 0}, "mean_difference": -0.767, "mean_absolute_difference_as_percent_of_the_mean_size": 3.3, "mean_absolute_difference_in_changes_between_members_as_percent_of_their_mean_size": 5.2}, "HSEsol against HSE06": {"on_each_member's_sign": {"agree": 2, "disagree": 0}, "on_each_pair's_order": {"agree": 1, "disagree": 0}, "mean_difference": -2.5, "mean_absolute_difference_as_percent_of_the_mean_size": 9.6, "mean_absolute_difference_in_changes_between_members_as_percent_of_their_mean_size": 25.8}}}]}